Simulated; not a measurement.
{"material": "Fm-3m CoSi₂(111) on P4/nmm SnO(001)", "family": "metals on semiconductors and insulators", "design": {"substrate": "SnO", "film": "CoSi2", "fit": 1}, "method": "One abrupt interface between two stoichiometric slabs in vacuum, at 0 K, with the film strained to the substrate. Indices are on the axes of each space group's standard setting. Each crystal was relaxed beforehand in r²SCAN+rVV10 in VASP. The learned potential PET-MAD ranked its faces and endings, and with D3 chose the arrangement, and but for magnetic metals and some other magnets set the film's thinning and inner displacements and each slab's far face, which DFT holds as they are. r²SCAN+rVV10 in our DFT code (PAW, 480 eV, dipole correction) relaxed up to 6 Å on each side of the interface, and the same atoms of each slab alone, for up to three pairs of endings. The values are those of the pair with the highest work of separation less the cost of its two cuts, which is the potential's less what the bare slabs gain in DFT. Band edges are those of the unstrained bulk crystals in HSE06, plus any spin–orbit shift from r²SCAN in VASP, lined up by the atoms' potentials in each slab's middle, and followed to the interface along any field there.", "check_against_measurements": {"summary": "The barriers were compared with published measurements on 249 pairs, whatever face was measured and with a pair's two barriers related by its measured gap, and were 0.45 eV off for electrons and 0.53 for holes (root mean square), with the largest misses on wide gaps. Their differences between two substrates under one metal beat predicting none, though for electrons only narrowly without the gaps of over 5 eV, but those between two metals on one substrate didn't: they were 0.44 eV off against 0.38, though 70% of those measured at 0.2 eV or more had the right sign. The works were compared with those of 62 pairs, mostly from liquid drops on ceramics or glass and then raised by 28% (the median by which the solid metals' calculated surface energies exceed their liquids' measured surface tensions), and were 0.76 J/m² too high on average, most of all on nitrides, SiC and diamond, and their differences were worse than predicting none (1.04 against 0.54 J/m²). The dipole is unchecked. Where two metals' barriers were calculated to differ by 0.65 eV or more, the measured difference was typically a third of that, so a ranking of metals is the calculation's, and may not hold in real contacts. The 25 electron barriers that were calculated at 0.6 eV or less, with 1.5 eV or more for holes, were 0.5 eV too low on average. About a fifth of the library was added after this comparison: most of its magnets, ordered alloys and semimetals, every crystal of over 24 atoms, and those with Pr, Nd or a noble gas. Eleven electron barriers with those metals, seven of them Cr's, were then 0.77 eV off, or 0.43 without Cr on BN, which was 2.2 eV too low. Three more were stopped unfinished.", "properties": {"electron barrier": {"bar": "missed, with an error in a change of substrate of 0.63 eV, against a bar of 0.40 and 1.31 for predicting no change", "least_change_taken_as_resolved": "0.65 eV"}, "hole barrier": {"bar": "missed, with an error in a change of substrate of 0.80 eV, against a bar of 0.40 and 1.71 for predicting no change", "least_change_taken_as_resolved": "0.8 eV"}}, "failed": {"a barrier's change between two metals on one substrate": "an error of 0.44 eV, against a bar of 0.40 and 0.38 for predicting no change", "work of separation": "an error in a change of 1.04 J/m², against a bar of 0.45 and 0.54 for predicting no change"}}, "known_limit": "Against measurements of liquid metals on crystals with a gap, this method's works of separation did worse than predicting no change. They are those of ideal, clean faces, and can be many times the measured ones, above all on diamond, SiC and nitrides.", "warnings": ["Nothing tests how far the two crystals would react in time, or whether this interface could be grown. Other faces, endings or oxygen contents can give very different values."], "caution": "Some of these results are doubtful; see the notes after them.", "substrate": {"formula": "SnO", "space_group": "P4/nmm", "lattice_lengths_A": [3.797, 3.797, 4.771], "face": "(001)", "cells_in_the_ending": 1, "outer_planes_before_relaxing": "Sn, O₂ at 1.2 Å, Sn at 2.3 Å", "on_the_relaxed_bare_face": "each element's outermost atom lies at a depth of 0.0 Å for Sn and 1.2 Å for O", "hse06_gap_eV": 0.24, "r2scan_rvv10_gap_without_spin_orbit_coupling_eV": -0.01, "spin_orbit_coupling_included": true, "bare_ionisation_energy_eV": 4.37, "bare_electron_affinity_eV": 4.12}, "film": {"formula": "CoSi2", "space_group": "Fm-3m", "lattice_lengths_A": [5.308, 5.308, 5.308], "face": "(111)", "cells_in_the_ending": 1, "outer_planes_before_relaxing": "Si, Co at 0.8 Å, Si at 1.5 Å", "on_the_relaxed_bare_face": "each element's outermost atom lies at a depth of 0.0 Å for Si and 0.7 Å for Co", "note": "The lattice lengths are the unstrained crystal's, and the bare levels the strained film's.", "bare_work_function_eV": 5.26}, "fit": "6 cells of CoSi₂(111) on 5 of SnO(001), with [10-1] along [100], in 72.1 Å² and 172 atoms; the film is strained by +1.2% and −2.6% in the plane and +0.8% along its normal", "values": {"electron_barrier_eV": -0.22, "hole_barrier_eV": 0.46, "work_of_separation_J_per_m2": 0.82, "shortest_distance_across_A": 2.51, "interface_dipole_eV": 1.35}, "standard_errors": {"electron_barrier_eV": 0.22, "hole_barrier_eV": 0.22, "interface_dipole_eV": 0.22}, "definitions": {"electron_barrier_eV": "The substrate's conduction edge less the Fermi level.", "hole_barrier_eV": "The Fermi level less the substrate's valence edge.", "work_of_separation_J_per_m2": "The energy to part the interface into two relaxed slabs, with the film still strained.", "shortest_distance_across_A": "The shortest distance between an atom of the substrate and one of the film.", "interface_dipole_eV": "How far joining raises the film's levels against the substrate's, from where a common vacuum level puts them.", "standard_errors": "Rough allowances for tied endings, a field in a slab, charge in r²SCAN's bands or a semimetal's gap on the k-mesh. They aren't statistical, and leave out the method's own error."}, "search": ["the learned potential PET-MAD, with D3's dispersion, relaxed 32 placings, and has a work of separation of 0.64 J/m² for this one", "SnO ends, before relaxing and in one cell of its face, in Sn, O₂ at 1.2 Å, Sn at 2.3 Å", "CoSi₂ ends, before relaxing and in one cell of its face, in Si, Co at 0.8 Å, Si at 1.5 Å"], "other_endings": [], "bonding": "shortest distance across 2.51 Å (Co–Sn, the film's atom first); contacts within 1.17 times their covalent radii and 0.7 Å of both atoms' shortest: Co–Sn 2.8 per nm² at 2.51–2.52 Å, Si–Sn 4.2 per nm² at 2.56–2.84 Å", "structure": {"cell_A": [[3.797, 0.0, 0.0], [0.0, 18.986, 0.0], [0.0, 0.0, 48.0]], "symbols": "Sn O O Sn Sn O O Sn Sn O O Sn Sn O O Sn Sn O O Sn Sn O O Sn Sn O O Sn Sn O O Sn Sn O O Sn Sn O O Sn Sn O O Sn Sn O O Sn Sn O O Sn Sn O O Sn Sn O O Sn Sn O O Sn Sn O O Sn Sn O O Sn Sn O O Sn Sn O O Sn Sn O O Sn Sn O O Sn Sn O O Sn Sn O O Sn Sn O O Sn Si Co Si Si Co Si Si Co Si Si Co Si Si Co Si Si Co Si Si Co Si Si Co Si Si Co Si Si Co Si Si Co Si Si Co Si Si Co Si Si Co Si Si Co Si Si Co Si Si Co Si Si Co Si Si Co Si Si Co Si Si Co Si Si Co Si Si Co Si Si Co Si", "substrate_atoms": 100, "positions_from_the_learned_potential_A": [[3.79, 1.9, 6.85], [3.79, 0.0, 8.01], [1.89, 1.9, 8.01], [1.89, 0.0, 9.16], [0.0, 1.9, 11.75], [0.0, 0.0, 12.9], [1.9, 1.9, 12.9], [1.9, 0.0, 14.05], [0.0, 1.9, 16.52], [0.0, 0.0, 17.67], [1.9, 1.9, 17.67], [1.9, 0.0, 18.83], [0.0, 1.9, 21.29], [0.0, 0.0, 22.44], [1.9, 1.9, 22.44], [1.9, 0.0, 23.6], [0.01, 2.01, 26.18], [0.01, 0.06, 27.24], [1.9, 2.03, 27.39], [1.91, 18.96, 28.23], [3.79, 5.7, 6.85], [3.79, 3.8, 8.01], [1.89, 5.7, 8.01], [1.89, 3.8, 9.16], [0.0, 5.7, 11.75], [0.0, 3.8, 12.9], [1.9, 5.7, 12.9], [1.9, 3.8, 14.05], [0.0, 5.7, 16.52], [0.0, 3.8, 17.67], [1.9, 5.7, 17.67], [1.9, 3.8, 18.83], [0.0, 5.7, 21.29], [0.0, 3.8, 22.44], [1.9, 5.7, 22.44], [1.9, 3.8, 23.6], [0.01, 5.68, 26.05], [0.0, 3.9, 27.38], [1.9, 5.69, 27.22], [1.9, 3.92, 28.46], [3.79, 9.5, 6.85], [3.79, 7.6, 8.01], [1.89, 9.5, 8.01], [1.89, 7.6, 9.16], [0.0, 9.49, 11.75], [0.0, 7.59, 12.9], [1.9, 9.49, 12.9], [1.9, 7.59, 14.05], [0.0, 9.49, 16.52], [0.0, 7.59, 17.67], [1.9, 9.49, 17.67], [1.9, 7.59, 18.83], [0.0, 9.49, 21.29], [0.0, 7.59, 22.44], [1.9, 9.49, 22.44], [1.9, 7.59, 23.6], [0.01, 9.54, 26.11], [0.01, 7.59, 27.2], [1.91, 9.48, 27.26], [1.91, 7.6, 28.29], [3.79, 13.29, 6.85], [3.79, 11.4, 8.01], [1.89, 13.29, 8.01], [1.89, 11.4, 9.16], [0.0, 13.29, 11.75], [0.0, 11.39, 12.9], [1.9, 13.29, 12.9], [1.9, 11.39, 14.05], [0.0, 13.29, 16.52], [0.0, 11.39, 17.67], [1.9, 13.29, 17.67], [1.9, 11.39, 18.83], [0.0, 13.29, 21.29], [0.0, 11.39, 22.44], [1.9, 13.29, 22.44], [1.9, 11.39, 23.6], [0.0, 13.18, 26.16], [0.0, 11.28, 27.51], [1.9, 13.07, 27.28], [1.9, 11.29, 28.48], [3.79, 17.09, 6.85], [3.79, 15.19, 8.01], [1.89, 17.09, 8.01], [1.89, 15.19, 9.16], [0.0, 17.09, 11.75], [0.0, 15.19, 12.9], [1.9, 17.09, 12.9], [1.9, 15.19, 14.05], [0.0, 17.09, 16.52], [0.0, 15.19, 17.67], [1.9, 17.09, 17.67], [1.9, 15.19, 18.83], [0.0, 17.09, 21.29], [0.0, 15.19, 22.44], [1.9, 17.09, 22.44], [1.9, 15.19, 23.6], [0.01, 16.95, 26.08], [0.01, 15.08, 27.19], [1.9, 17.08, 27.25], [1.89, 15.1, 28.5], [0.01, 11.72, 41.15], [0.01, 13.85, 40.52], [1.91, 12.82, 39.72], [0.01, 13.85, 38.22], [1.91, 12.82, 37.43], [0.01, 11.79, 36.64], [1.91, 12.8, 35.13], [0.01, 11.76, 34.27], [0.01, 13.93, 33.64], [0.01, 11.73, 31.97], [0.01, 13.9, 31.4], [1.91, 12.99, 30.69], [1.91, 8.56, 41.15], [1.91, 10.69, 40.52], [0.01, 9.66, 39.72], [1.91, 10.68, 38.22], [0.01, 9.65, 37.43], [1.91, 8.63, 36.64], [0.01, 9.67, 35.16], [1.91, 8.68, 34.34], [1.91, 10.78, 33.5], [1.91, 8.68, 32.07], [1.91, 10.74, 30.97], [0.01, 9.59, 30.58], [0.01, 5.4, 41.15], [0.01, 7.53, 40.52], [1.91, 6.49, 39.72], [0.01, 7.52, 38.22], [1.91, 6.49, 37.43], [0.01, 5.46, 36.64], [1.91, 6.5, 35.11], [0.01, 5.44, 34.26], [0.01, 7.63, 33.66], [0.01, 5.38, 31.96], [0.01, 7.56, 31.45], [1.91, 6.6, 30.72], [1.91, 2.23, 41.15], [1.91, 4.36, 40.52], [0.01, 3.33, 39.72], [1.91, 4.35, 38.22], [0.01, 3.32, 37.43], [1.91, 2.3, 36.64], [0.01, 3.34, 35.15], [1.91, 2.35, 34.35], [1.91, 4.44, 33.51], [1.91, 2.32, 32.08], [1.91, 4.38, 30.95], [0.01, 3.23, 30.63], [0.01, 18.05, 41.15], [0.01, 1.2, 40.52], [1.91, 0.16, 39.72], [0.01, 1.19, 38.22], [1.91, 0.16, 37.43], [0.01, 18.12, 36.64], [1.91, 0.19, 35.14], [0.01, 18.13, 34.37], [0.01, 1.28, 33.65], [0.01, 18.07, 32.1], [0.01, 1.23, 31.42], [1.91, 0.21, 30.78], [1.91, 14.89, 41.15], [1.91, 17.02, 40.52], [0.01, 15.99, 39.72], [1.91, 17.01, 38.22], [0.01, 15.98, 37.43], [1.91, 14.96, 36.64], [0.01, 15.99, 35.16], [1.91, 14.96, 34.4], [1.91, 17.09, 33.62], [1.91, 14.96, 32.16], [1.91, 17.05, 31.34], [0.01, 16.02, 30.69]], "relaxed_positions_A": [[3.79, 1.9, 6.85], [3.79, 0.0, 8.01], [1.89, 1.9, 8.01], [1.89, 0.0, 9.16], [0.0, 1.9, 11.75], [0.0, 0.0, 12.9], [1.9, 1.9, 12.9], [1.9, 0.0, 14.05], [0.0, 1.9, 16.52], [0.0, 0.0, 17.67], [1.9, 1.9, 17.67], [1.9, 0.0, 18.83], [0.0, 1.9, 21.29], [0.0, 0.0, 22.44], [1.9, 1.9, 22.44], [1.9, 0.0, 23.6], [0.01, 2.04, 26.17], [0.01, 0.11, 27.2], [1.9, 2.07, 27.35], [1.9, 19.0, 28.22], [3.79, 5.7, 6.85], [3.79, 3.8, 8.01], [1.89, 5.7, 8.01], [1.89, 3.8, 9.16], [0.0, 5.7, 11.75], [0.0, 3.8, 12.9], [1.9, 5.7, 12.9], [1.9, 3.8, 14.05], [0.0, 5.7, 16.52], [0.0, 3.8, 17.67], [1.9, 5.7, 17.67], [1.9, 3.8, 18.83], [0.0, 5.7, 21.29], [0.0, 3.8, 22.44], [1.9, 5.7, 22.44], [1.9, 3.8, 23.6], [0.0, 5.71, 26.05], [0.0, 3.92, 27.38], [1.9, 5.71, 27.18], [1.9, 3.95, 28.46], [3.79, 9.5, 6.85], [3.79, 7.6, 8.01], [1.89, 9.5, 8.01], [1.89, 7.6, 9.16], [0.0, 9.49, 11.75], [0.0, 7.59, 12.9], [1.9, 9.49, 12.9], [1.9, 7.59, 14.05], [0.0, 9.49, 16.52], [0.0, 7.59, 17.67], [1.9, 9.49, 17.67], [1.9, 7.59, 18.83], [0.0, 9.49, 21.29], [0.0, 7.59, 22.44], [1.9, 9.49, 22.44], [1.9, 7.59, 23.6], [0.01, 9.53, 26.04], [0.0, 7.61, 27.15], [1.9, 9.48, 27.16], [1.9, 7.65, 28.29], [3.79, 13.29, 6.85], [3.79, 11.4, 8.01], [1.89, 13.29, 8.01], [1.89, 11.4, 9.16], [0.0, 13.29, 11.75], [0.0, 11.39, 12.9], [1.9, 13.29, 12.9], [1.9, 11.39, 14.05], [0.0, 13.29, 16.52], [0.0, 11.39, 17.67], [1.9, 13.29, 17.67], [1.9, 11.39, 18.83], [0.0, 13.29, 21.29], [0.0, 11.39, 22.44], [1.9, 13.29, 22.44], [1.9, 11.39, 23.6], [0.0, 13.23, 26.16], [0.01, 11.26, 27.42], [1.9, 13.05, 27.24], [1.9, 11.27, 28.42], [3.79, 17.09, 6.85], [3.79, 15.19, 8.01], [1.89, 17.09, 8.01], [1.89, 15.19, 9.16], [0.0, 17.09, 11.75], [0.0, 15.19, 12.9], [1.9, 17.09, 12.9], [1.9, 15.19, 14.05], [0.0, 17.09, 16.52], [0.0, 15.19, 17.67], [1.9, 17.09, 17.67], [1.9, 15.19, 18.83], [0.0, 17.09, 21.29], [0.0, 15.19, 22.44], [1.9, 17.09, 22.44], [1.9, 15.19, 23.6], [0.01, 16.95, 26.1], [0.01, 15.11, 27.21], [1.9, 17.16, 27.21], [1.9, 15.08, 28.62], [0.01, 11.73, 41.18], [0.01, 13.86, 40.54], [1.91, 12.83, 39.74], [0.01, 13.85, 38.24], [1.91, 12.82, 37.45], [0.01, 11.8, 36.66], [1.91, 12.77, 35.14], [0.01, 11.74, 34.27], [0.01, 13.91, 33.65], [0.01, 11.74, 31.96], [0.01, 13.91, 31.38], [1.91, 13.0, 30.67], [1.9, 8.56, 41.18], [1.9, 10.7, 40.54], [0.01, 9.66, 39.74], [1.91, 10.69, 38.24], [0.01, 9.66, 37.45], [1.91, 8.63, 36.66], [0.01, 9.65, 35.18], [1.91, 8.65, 34.34], [1.91, 10.76, 33.5], [1.91, 8.68, 32.06], [1.91, 10.74, 30.88], [0.01, 9.6, 30.58], [0.01, 5.4, 41.18], [0.01, 7.53, 40.54], [1.91, 6.5, 39.74], [0.01, 7.52, 38.24], [1.91, 6.49, 37.45], [0.01, 5.47, 36.66], [1.91, 6.48, 35.13], [0.01, 5.43, 34.27], [0.01, 7.6, 33.65], [0.01, 5.39, 31.97], [0.01, 7.58, 31.42], [1.91, 6.59, 30.74], [1.9, 2.24, 41.18], [1.9, 4.37, 40.54], [0.01, 3.33, 39.74], [1.91, 4.36, 38.24], [0.01, 3.33, 37.45], [1.91, 2.31, 36.66], [0.01, 3.34, 35.18], [1.91, 2.34, 34.36], [1.91, 4.43, 33.52], [1.91, 2.31, 32.1], [1.91, 4.38, 30.93], [0.01, 3.25, 30.67], [0.01, 18.06, 41.18], [0.01, 1.2, 40.54], [1.91, 0.17, 39.74], [0.01, 1.19, 38.24], [1.91, 0.16, 37.45], [0.01, 18.13, 36.66], [1.91, 0.18, 35.15], [0.01, 18.12, 34.38], [0.01, 1.26, 33.66], [0.01, 18.09, 32.11], [0.01, 1.25, 31.4], [1.91, 0.21, 30.77], [1.9, 14.89, 41.18], [1.9, 17.02, 40.54], [0.01, 15.99, 39.74], [1.91, 17.02, 38.24], [0.01, 15.99, 37.45], [1.91, 14.96, 36.66], [0.01, 15.98, 35.16], [1.91, 14.93, 34.41], [1.91, 17.07, 33.64], [1.91, 14.95, 32.17], [1.91, 17.05, 31.34], [0.01, 16.04, 30.74]], "largest_force_eV_per_A": 0.043}, "notes_on_the_results": {"warnings": ["r²SCAN all but closes SnO's gap, so its edges are less sure.", "The Fermi level has reached r²SCAN's own conduction band, whose carriers hold it back, so the barriers are less sure. The edges are read just behind the relaxed atoms.", "A negative barrier's size isn't reliable, since the edges were corrected after the charge had settled, and the k-mesh misses the band's extremum. It means that there is little or no barrier, and that the other is about the gap."]}, "run_times": ["structure search with the learned potential PET-MAD and D3 (172 atoms): 462 s on 16 vCPUs (AMD EPYC).", "r²SCAN+rVV10 potentials and edges of a bulk crystal in our DFT code (4 atoms): 7 s on 16 vCPUs (Intel Xeon).", "HSE06 band edges of a bulk crystal in our DFT code (4 atoms): 8 s on 16 vCPUs (AMD EPYC).", "r²SCAN+rVV10 relaxation of a slab in our DFT code, 3 runs (72 to 172 atoms): 74 to 765 s each on 16 vCPUs (AMD EPYC).", "r²SCAN+rVV10 single point of a slab in our DFT code, 3 runs (72 to 172 atoms): 56 to 479 s each on 16 vCPUs (AMD EPYC)."]}